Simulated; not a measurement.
{"series": "Reactions of PtH(CH3)(CO)2 in the gas: exchange at Pt–CH3", "what_changes": "the other molecule", "about": "These values are gathered from the members' own records, and the series may have further members that aren't given here. A pair of members is compared in the methods that have both. The methods disagree on it if two put it in opposite orders, each by more than any stated margin, and it's otherwise too close to tell if one is within that margin. Signs are counted likewise. A percentage is null where the mean size is within the margin. Agreement between methods doesn't show that they're right.", "quantities": [{"quantity": "the reaction's enthalpy at 298 K, in kJ/mol", "methods_and_checks": ["Single points in def2-TZVPD in PySCF, on ωB97X-D3(BJ) structures (or in a few cases ωB97X-V's) that the learned potential OrbMol-v2 proposed, with harmonic thermal terms. Each is one reaction of free molecules in the gas, which was listed by rule, and the pair may react faster in another way. Against measurements on small molecules, ωB97M-V missed three of our five marks. Its reaction enthalpies are off by 7 kJ/mol on average (8%) in 27 cases with no transition metal, which passed, and by 20 (24%) in 14 with one, which missed. Its 16 rates of abstraction are off threefold on average, which passed. Its 12 other rates are off twentyfold, and their changes between like cases by 106%, which missed. The worst are its only two of transition metals: Ti(NMe2)4 with NH3 is ten million times too slow, for no known reason, and Fe(CO)4 with H2, which changes spin, 20,000 times too fast. Its 20 activation energies are off by 7 kJ/mol (42%), which missed. In that order CCSD(T), which lacks that Ti case, is off by 6%, 16%, elevenfold, eightfold and 21%. Four more cases have no calculated rate. Nearly all the rates are of silanes and germanes, and none is of Mo, W, Ru, Rh or Ir, nor of an exchange between centres, a silylation, an addition to an oxo or a transfer of O."], "members": [{"member": "PtH(CH3)(CO)2 + AlH3 → PtH2(CO)2 + AlH2(CH3)", "ωB97M-V": -55.2, "PW6B95-D3(BJ)": -52.3, "PBE0-D3(BJ)": -53.1, "r²SCAN-D4": -53.7}, {"member": "PtH(CH3)(CO)2 + BH3 → PtH2(CO)2 + BH2CH3", "note": "Its own record has doubts.", "ωB97M-V": -67.0, "PW6B95-D3(BJ)": -65.1, "PBE0-D3(BJ)": -67.2, "r²SCAN-D4": -66.3}, {"member": "PtH(CH3)(CO)2 + H2 → PtH2(CO)2 + CH4", "ωB97M-V": -68.2, "PW6B95-D3(BJ)": -66.6, "PBE0-D3(BJ)": -66.4, "r²SCAN-D4": -63.1}, {"member": "PtH(CH3)(CO)2 + SiH4 → PtH2(CO)2 + SiH3CH3", "ωB97M-V": -51.5, "PW6B95-D3(BJ)": -48.0, "PBE0-D3(BJ)": -49.5, "r²SCAN-D4": -48.2}], "agreement": {"margin": 4.0, "all methods": {"on_each_member's_sign": {"agree": 4, "disagree": 0}, "on_each_pair's_order": {"agree": 4, "disagree": 0, "too_close_to_tell": 2}}, "PW6B95-D3(BJ) against ωB97M-V": {"on_each_member's_sign": {"agree": 4, "disagree": 0}, "on_each_pair's_order": {"agree": 4, "disagree": 0, "too_close_to_tell": 2}, "mean_difference": 2.48, "mean_absolute_difference_as_percent_of_the_mean_size": 4.1, "mean_absolute_difference_in_changes_between_members_as_percent_of_their_mean_size": 10.8}, "PBE0-D3(BJ) against ωB97M-V": {"on_each_member's_sign": {"agree": 4, "disagree": 0}, "on_each_pair's_order": {"agree": 4, "disagree": 0, "too_close_to_tell": 2}, "mean_difference": 1.42, "mean_absolute_difference_as_percent_of_the_mean_size": 2.5, "mean_absolute_difference_in_changes_between_members_as_percent_of_their_mean_size": 11.5}, "r²SCAN-D4 against ωB97M-V": {"on_each_member's_sign": {"agree": 4, "disagree": 0}, "on_each_pair's_order": {"agree": 4, "disagree": 0, "too_close_to_tell": 2}, "mean_difference": 2.65, "mean_absolute_difference_as_percent_of_the_mean_size": 4.4, "mean_absolute_difference_in_changes_between_members_as_percent_of_their_mean_size": 24.2}}}]}